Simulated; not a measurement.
{"formula": "Ga2SiO4F2", "space_group": "Pnma", "property": "dielectric response", "method": {"name": "r²SCAN perturbation theory, at 0 K", "program": "dft", "known_error": "In our tests against measurements, in r²SCAN, electronic permittivities of main-group and closed-shell compounds were typically 4% too high (65 crystals), and static ones under 20 were 4% off (85, mostly measured at room temperature)."}, "notes": ["The indices and the reflectance, at normal incidence, hold well below the gap and above the vibrations, and the polarisability is by Clausius and Mossotti's relation. A single permittivity is a mean over directions, and the single index and the reflectance follow from the mean electronic permittivity. The principal indices are listed lowest first, and the birefringence is their spread.", "Tensors have x along a and y in the plane of a and b, and a Born tensor is that of the atom at its site's listed position, with a row for each direction of the field. An element's sites are numbered in the structure's order.", "The listed frequencies are harmonic, at Γ and transverse, with each degenerate set given once. Stability away from Γ wasn't calculated.", "The remaining notes are on the crystal's structure and ground state.", "The gap in r²SCAN is typically 20 to 30% too narrow, by our tests."], "values": {"static_permittivity": 7.86, "electronic_permittivity": 2.93, "ionic_permittivity": 4.93, "refractive_index": 1.71, "principal_refractive_indices": [1.695, 1.71, 1.727], "birefringence": 0.032, "reflectance_below_the_gap": 0.069, "electronic_polarisability_Å3_per_formula_unit": 8.66, "static_permittivity_tensor": [[8.11, 0, 0], [0, 7.81, 0], [0, 0, 7.66]], "electronic_permittivity_tensor": [[2.92, 0, 0], [0, 2.98, 0], [0, 0, 2.87]], "born_charges_e": [{"site": "Ga", "mean": 3.26, "tensor": [[3.26, 0.06, 0.1], [0.05, 3.39, -0.17], [-0.06, 0.16, 3.12]]}, {"site": "Si", "mean": 3.43, "tensor": [[3.47, 0, 0.14], [0, 3.21, 0], [-0.15, 0, 3.6]]}, {"site": "O1", "mean": -1.91, "tensor": [[-1.64, 0, 0.74], [0, -1.78, 0], [0.76, 0, -2.32]]}, {"site": "O2", "mean": -1.88, "tensor": [[-2.69, 0, 0.41], [0, -1.65, 0], [0.49, 0, -1.29]]}, {"site": "O3", "mean": -1.89, "tensor": [[-1.59, 0.05, -0.35], [0.02, -2.21, -0.57], [-0.37, -0.58, -1.87]]}, {"site": "F", "mean": -1.19, "tensor": [[-1.24, -0.23, 0.43], [-0.22, -1.07, 0.25], [0.43, 0.23, -1.25]]}], "infrared_active_frequencies_cm-1": [127, 148, 170, 191, 206, 209, 224, 242, 261, 276, 304, 308, 317, 320, 336, 342, 375, 399, 401, 405, 444, 444, 446, 483, 492, 516, 545, 554, 574, 630, 635, 638, 830, 831, 845, 860, 870, 902, 958], "permittivity_that_each_adds": [0.0, 0.17, 0.01, 0.31, 0.03, 0.3, 0.04, 0.4, 0.06, 0.07, 0.38, 0.33, 0.71, 0.13, 0.03, 0.38, 0.1, 0.07, 0.08, 0.0, 0.0, 0.01, 0.0, 0.13, 0.01, 0.02, 0.02, 0.18, 0.16, 0.01, 0.0, 0.01, 0.23, 0.21, 0.25, 0.0, 0.04, 0.0, 0.01], "other_optical_frequencies_cm-1": [121, 122, 125, 126, 136, 163, 166, 168, 175, 178, 187, 192, 194, 196, 204, 217, 227, 240, 248, 258, 268, 285, 286, 288, 291, 311, 312, 341, 352, 356, 359, 373, 376, 381, 390, 392, 424, 426, 429, 432, 452, 460, 482, 497, 515, 522, 534, 544, 544, 564, 571, 583, 600, 613, 626, 627, 646, 830, 831, 867, 884, 893, 898, 937, 959, 975], "highest_polar_longitudinal_frequency_cm-1": 999}, "structure": {"cell": {"a": 9.043, "b": 8.64, "c": 4.748}, "sites": [["Ga", "8d", 0.1287, 0.0843, 0.0992], ["Si", "4c", 0.4388, 0.25, 0.8965], ["O", "4c", 0.0269, 0.25, 0.3008], ["O", "4c", 0.2593, 0.25, 0.9556], ["O", "8d", 0.0111, 0.5954, 0.2172], ["F", "8d", 0.2483, 0.5648, 0.918]], "relaxed_in": "r²SCAN", "starting_structure": "a guess, made by putting other elements into another crystal's structure, and relaxing or resizing it with learned potentials"}, "ground_state": {"method": "r²SCAN", "program": "dft", "energy_above_hull_meV_per_atom": 0, "magnetic_order": "none"}, "notes_on_the_results": {"notes": ["Of the 4.93 that the ions add to the mean permittivity, 0.71 comes from the vibration at 317 cm⁻¹ (kinetic energy 55% O, 27% Ga and 13% Si) and 0.40 from that at 242 cm⁻¹ (49% F, 31% Ga and 18% O). The lowest vibration that adds 0.1 or more is at 148 cm⁻¹ (82% F and 14% O), and adds 0.17. The polar vibrations' mean frequency, weighted by what each adds and taken over inverse squares, is 292 cm⁻¹.", "The lowest optical vibration's kinetic energy is 76% Ga and 15% O, and the highest one's 62% O and 34% Si.", "The structure's symmetry forbids piezoelectricity."]}, "run_times": {"this_property": ["r²SCAN DFPT Γ-point phonons, permittivity and Born charges with their ground state (36 atoms, 24 k-points, further k-points of its own for the field's response): 1.9 min on 16 vCPUs (Intel Xeon)."]}}